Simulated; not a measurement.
{"formula": "FrAuH3", "space_group": "I4/mmm", "property": "elastic stiffness", "method": {"name": "r²SCAN, from the stresses under strains of about 1% with the atoms relaxed, at 0 K", "program": "dft", "known_error": "In our tests of r²SCAN on semiconductors and insulators without moments, the bulk modulus was typically 6% from the measured one (167 crystals), and the shear modulus 4%, mostly too high (57)."}, "notes": ["The constants are the independent ones, in Voigt's notation, with x along a and y in the plane of a and b.", "The first three moduli are a polycrystal's, as Hill's means of Reuss's and Voigt's bounds, and they give the sound speeds and the Debye temperature. The hydrostatic bulk modulus is a single crystal's, in the limit of zero pressure. The minimum conductivity is Cahill's estimate of what vibrations alone would carry in the same solid fully disordered, at high temperature, and isn't the crystal's.", "An elastically stable crystal can still have unstable vibrations.", "The values leave out spin–orbit coupling.", "The remaining notes are on the crystal's structure and ground state.", "Nearly all the compounds of Fr from which the hull is built are copies of like elements' compounds, so a missing competing phase is likelier than usual.", "The gap in r²SCAN is typically 20 to 30% too narrow, by our tests."], "structure": {"cell": {"a": 6.558, "c": 9.24}, "sites": [["Fr", "4d", 0, 0.5, 0.25], ["Au", "2a", 0, 0, 0], ["Au", "2b", 0, 0, 0.5], ["H", "4e", 0, 0, 0.1784], ["H", "8h", 0.3236, 0.3236, 0]], "relaxed_in": "r²SCAN", "starting_structure": "a guess, made by putting other elements into another crystal's structure, with its cell estimated from like compounds, by learned potentials and a fit to DFT's volumes"}, "values": {"bulk_modulus_GPa": 13.7, "shear_modulus_GPa": 7.1, "young_modulus_GPa": 18.1, "poisson_ratio": 0.28, "elastically_stable": true, "elastic_constants_GPa": {"C11": 24.7, "C12": 6.7, "C13": 9.4, "C33": 22.4, "C44": 6.9, "C66": 6.4}, "density_g_per_cm3": 7.07, "hydrostatic_bulk_modulus_GPa": 13.7, "bulk_modulus_bounds_GPa": [13.7, 13.7], "shear_modulus_bounds_GPa": [7.0, 7.1], "universal_anisotropy_index": 0.1, "bulk_over_shear_modulus": 1.94, "young_moduli_along_x_y_z_GPa": [20.4, 20.4, 16.8], "linear_compressibilities_along_x_y_z_per_TPa": [24.7, 24.7, 23.9], "longitudinal_sound_speed_km_per_s": 1.81, "transverse_sound_speed_km_per_s": 1.0, "mean_sound_speed_km_per_s": 1.11, "debye_temperature_K": 122, "minimum_lattice_thermal_conductivity_W_per_m_K": 0.29}, "ground_state": {"method": "r²SCAN", "program": "dft", "energy_above_hull_meV_per_atom": 0, "magnetic_order": "none"}, "run_times": {"this_property": ["r²SCAN relaxation in a fixed cell for the elastic constants, 4 runs (10 atoms, 5×5×5 k-mesh): from 11 s (3 steps) to 23 s (5 steps) on 16 vCPUs (Intel Xeon), summing to 67 s.", "r²SCAN relaxation in a fixed cell for the elastic constants (10 atoms, 5×5×5 k-mesh, 1 step): 6 s on 4 vCPUs (AMD EPYC).", "Together these used 18 vCPU-minutes."]}}